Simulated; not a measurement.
{"material": "Pbam Ca₂SnO₄(010) on R3m MoS₂(0001)", "family": "junctions of semiconductors and insulators", "design": {"substrate": "MoS2 R3m", "film": "Ca2SnO4", "fit": 1}, "method": "One abrupt interface between two stoichiometric slabs in vacuum, at 0 K, with the film strained to the substrate. Indices are on the axes of each space group's standard setting. Each crystal was relaxed beforehand in r²SCAN+rVV10 in VASP. The learned potential PET-MAD ranked its faces and endings, and with D3 chose the arrangement, and but for magnetic metals and some other magnets set the film's thinning and inner displacements and each slab's far face, which DFT holds as they are. r²SCAN+rVV10 in our DFT code (PAW, 480 eV, dipole correction) relaxed up to 6 Å on each side of the interface, and the same atoms of each slab alone, for up to three pairs of endings. The values are those of the pair with the highest work of separation less the cost of its two cuts, which is the potential's less what the bare slabs gain in DFT. Band edges are those of the unstrained bulk crystals in HSE06, plus any spin–orbit shift from r²SCAN in VASP, lined up by the atoms' potentials in each slab's middle, and followed to the interface along any field there.", "check_against_measurements": {"summary": "The valence offsets were compared with published measurements on 103 pairs, whatever face was measured, and the conduction offsets on 40, many of them derived from measured gaps. They were 0.91 and 0.93 eV off (root mean square). Half of the valence offsets were within 0.38 eV, but 19 missed by over 1 eV, and the worst by 3.9 eV. Sorted afterwards, those with a face that is said to be made neutral by a partly filled plane, or with a warning of a field, did no better than predicting no change, and those with a gap of over 6 eV were about 1.2 eV off. The work and the dipole are unchecked. About a fifth of the library was added after this comparison: most of its magnets, ordered alloys and semimetals, every crystal of over 24 atoms, and those with Pr, Nd or a noble gas.", "properties": {"valence offset": {"bar": "missed, with a mean error in a change of 0.92 eV, against a bar of 0.35 and 1.76 for predicting no change", "least_change_taken_as_resolved": "0.95 eV"}, "conduction offset": {"bar": "missed, with a mean error in a change of 0.70 eV, against a bar of 0.35 and 1.42 for predicting no change", "least_change_taken_as_resolved": "0.95 eV"}}}, "known_limit": "Our DFT code often warns that a k-mesh, which is shifted off Γ, lacks the crystal's symmetry. For 107 bulk crystals with that warning, the HSE06 gaps were within 0.1 eV of VASP's. Its effect on the slabs is untested.", "warnings": ["Nothing tests how far the two crystals would react in time, or whether this interface could be grown. Other faces, endings or oxygen contents can give very different values."], "substrate": {"formula": "MoS2", "space_group": "R3m", "lattice_lengths_A": [3.178, 3.178, 18.608], "face": "(0001)", "cells_in_the_ending": 1, "outer_planes_before_relaxing": "S, Mo at 1.6 Å", "on_the_relaxed_bare_face": "each element's outermost atom lies at a depth of 0.0 Å for S and 1.6 Å for Mo", "hse06_gap_eV": 1.41, "r2scan_rvv10_gap_without_spin_orbit_coupling_eV": 1.02, "spin_orbit_coupling_included": true, "bare_ionisation_energy_eV": 5.74, "bare_electron_affinity_eV": 4.33}, "film": {"formula": "Ca2SnO4", "space_group": "Pbam", "lattice_lengths_A": [5.748, 9.68, 3.268], "face": "(010)", "cells_in_the_ending": 1, "outer_planes_before_relaxing": "CaO, CaO at 1.3 Å, O at 2.6 Å", "on_the_relaxed_bare_face": "each element's outermost atom lies at a depth of 0.0 Å for O, 0.0 Å for Ca and 3.1 Å for Sn", "note": "The lattice lengths are the unstrained crystal's, and the bare levels the strained film's.", "hse06_gap_eV": 4.47, "r2scan_rvv10_gap_without_spin_orbit_coupling_eV": 3.46, "spin_orbit_coupling_included": true, "bare_ionisation_energy_eV": 5.76, "bare_electron_affinity_eV": 1.29}, "fit": "1 cell of Ca₂SnO₄(010) on 2 of MoS₂(0001), with [001] along [1-210], in 17.5 Å² and 52 atoms; the film is strained by −2.8% and −4.2% in the plane and +3.8% along its normal", "values": {"valence_offset_eV": -0.85, "conduction_offset_eV": 2.22, "work_of_separation_J_per_m2": 0.6, "shortest_distance_across_A": 3.07, "interface_dipole_eV": -0.82, "alignment": "straddling (type I), with the lower conduction edge in MoS₂ and the higher valence edge in MoS₂"}, "standard_errors": {}, "definitions": {"valence_offset_eV": "The film's valence edge less the substrate's.", "conduction_offset_eV": "The film's conduction edge less the substrate's.", "work_of_separation_J_per_m2": "The energy to part the interface into two relaxed slabs, with the film still strained.", "shortest_distance_across_A": "The shortest distance between an atom of the substrate and one of the film.", "interface_dipole_eV": "How far joining raises the film's levels against the substrate's, from where a common vacuum level puts them."}, "search": ["the learned potential PET-MAD, with D3's dispersion, relaxed 48 placings of 3 pairs of endings, and has a work of separation of 0.81 J/m² for this one", "MoS₂ ends, before relaxing and in one cell of its face, in S, Mo at 1.6 Å", "Ca₂SnO₄ ends, before relaxing and in one cell of its face, in CaO, CaO at 1.3 Å, O at 2.6 Å"], "other_endings": ["in the same DFT with Ca₂SnO₄ ending in CaO, O at 1.4 Å, Sn at 1.9 Å, O at 2.3 Å, which ranks 0.06 J/m² behind: valence offset −0.51 eV, conduction offset +2.55 eV, dipole −0.58 eV and work of separation 0.55 J/m², with a bare ionisation energy of 5.67 eV for Ca₂SnO₄ and O–S nearest across (its joined cell's furthest atom, of O, moved 0.20 Å)", "in the same DFT with Ca₂SnO₄ ending in O, Sn at 0.5 Å, O at 1.0 Å, CaO at 2.3 Å, which ranks 0.09 J/m² behind: valence offset −1.67 eV, conduction offset +1.39 eV, dipole +0.54 eV and work of separation 0.51 J/m², with a bare ionisation energy of 7.95 eV for Ca₂SnO₄ and O–S nearest across (its joined cell's furthest atom, of O, moved 0.13 Å)"], "bonding": "shortest distance across 3.07 Å (O–S, the film's atom first); contacts within 1.17 times their covalent radii and 0.7 Å of both atoms' shortest: Ca–S 17.2 per nm² at 3.12–3.21 Å", "structure": {"cell_A": [[3.178, 0.0, 0.0], [0.0, 5.504, 0.0], [0.0, 0.0, 56.0]], "symbols": "S Mo S S Mo S S Mo S S Mo S S Mo S S Mo S S Mo S S Mo S O Sn O Ca O O Ca O Sn O Ca O O Ca O Sn O Ca O O Ca O Sn O Ca O O Ca", "substrate_atoms": 24, "positions_from_the_learned_potential_A": [[1.59, 0.93, 6.59], [1.59, 2.76, 8.14], [1.59, 0.93, 9.7], [3.18, 0.0, 12.73], [3.18, 1.83, 14.28], [0.0, 0.0, 15.84], [-0.0, 1.83, 18.93], [1.59, 0.92, 20.49], [0.0, 1.83, 22.04], [1.6, 0.89, 25.04], [1.6, 2.71, 26.61], [1.6, 0.88, 28.16], [3.18, 3.68, 6.59], [3.18, 0.01, 8.14], [3.18, 3.68, 9.7], [1.59, 2.75, 12.73], [1.59, 4.59, 14.28], [1.59, 2.75, 15.84], [1.59, 4.59, 18.93], [3.18, 3.67, 20.49], [1.59, 4.59, 22.04], [0.01, 3.64, 25.06], [0.01, 5.48, 26.6], [0.01, 3.65, 28.16], [1.59, 4.96, 49.41], [3.18, 0.6, 48.82], [1.59, 1.9, 48.51], [1.59, 3.7, 47.19], [3.17, 5.35, 46.95], [3.17, 2.61, 45.83], [1.59, 0.95, 45.66], [1.59, 4.64, 44.32], [3.17, 3.34, 43.91], [1.59, 2.04, 43.47], [1.59, 0.21, 42.11], [3.17, 4.06, 42.0], [3.18, 1.31, 40.8], [1.59, 2.96, 40.69], [1.59, 4.79, 39.34], [3.18, 0.59, 38.89], [1.59, 1.89, 38.44], [1.59, 3.72, 37.09], [3.18, 5.37, 36.98], [3.18, 2.62, 35.8], [1.59, 0.97, 35.66], [1.59, 4.63, 34.34], [3.18, 3.33, 33.88], [1.59, 2.03, 33.49], [1.59, 0.21, 32.09], [3.18, 4.03, 31.97], [3.18, 1.3, 30.88], [1.59, 2.79, 30.75]], "relaxed_positions_A": [[1.59, 0.93, 6.59], [1.59, 2.76, 8.14], [1.59, 0.93, 9.7], [3.18, 0.0, 12.73], [3.18, 1.83, 14.28], [0.0, 0.0, 15.84], [0.0, 1.83, 18.93], [1.59, 0.92, 20.49], [0.0, 1.83, 22.04], [1.59, 0.89, 25.11], [1.59, 2.7, 26.68], [1.59, 0.86, 28.24], [3.18, 3.68, 6.59], [3.18, 0.01, 8.14], [3.18, 3.68, 9.7], [1.59, 2.75, 12.73], [1.59, 4.59, 14.28], [1.59, 2.75, 15.84], [1.59, 4.59, 18.93], [3.18, 3.67, 20.49], [1.59, 4.59, 22.04], [0.0, 3.62, 25.13], [0.0, 5.48, 26.66], [0.0, 3.65, 28.23], [1.59, 4.96, 49.41], [3.18, 0.6, 48.82], [1.59, 1.91, 48.51], [1.59, 3.7, 47.18], [3.18, 5.35, 46.95], [3.18, 2.62, 45.83], [1.59, 0.96, 45.65], [1.59, 4.64, 44.32], [3.18, 3.34, 43.91], [1.59, 2.04, 43.47], [1.59, 0.21, 42.11], [3.18, 4.06, 42.0], [3.18, 1.31, 40.8], [1.59, 2.96, 40.69], [1.59, 4.79, 39.33], [3.18, 0.59, 38.89], [1.59, 1.89, 38.44], [1.59, 3.72, 37.09], [3.18, 5.37, 36.98], [3.18, 2.62, 35.78], [1.59, 0.97, 35.67], [1.59, 4.65, 34.32], [3.18, 3.35, 33.88], [1.59, 2.06, 33.44], [1.59, 0.23, 32.09], [3.18, 4.06, 31.95], [3.18, 1.3, 30.83], [1.59, 2.82, 30.79]], "largest_force_eV_per_A": 0.014}, "notes_on_the_results": {"warnings": ["In the slab of Ca₂SnO₄, the elements' potentials have shifted from the bulk's by amounts that differ by 0.32 eV, and their mean places its edges."]}, "run_times": ["structure search with the learned potential PET-MAD and D3 (52 atoms): 164 s on 16 vCPUs (AMD EPYC).", "r²SCAN+rVV10 potentials and edges of a bulk crystal in our DFT code, 2 runs (3 to 14 atoms): 9 to 17 s each on 16 vCPUs (AMD EPYC, Intel Xeon).", "HSE06 band edges of a bulk crystal in our DFT code, 2 runs (3 to 14 atoms): 13 to 17 s each on 16 vCPUs (AMD EPYC).", "r²SCAN+rVV10 relaxation of a slab in our DFT code, 7 runs (24 to 52 atoms): 14 to 205 s each on 16 vCPUs (AMD EPYC).", "r²SCAN+rVV10 single point of a slab in our DFT code, 7 runs (24 to 52 atoms): 12 to 75 s each on 16 vCPUs (AMD EPYC, Intel Xeon)."]}